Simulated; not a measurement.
{"material": "Fm-3m HfO₂(111) on Pnma GeS(100)", "family": "junctions of semiconductors and insulators", "design": {"substrate": "GeS", "film": "HfO2 Fm-3m", "fit": 1}, "method": "One abrupt interface between two stoichiometric slabs in vacuum, at 0 K, with the film strained to the substrate. Indices are on the axes of each space group's standard setting. Each crystal was relaxed beforehand in r²SCAN+rVV10 in VASP. The learned potential PET-MAD ranked its faces and endings, and with D3 chose the arrangement, and but for magnetic metals and some other magnets set the film's thinning and inner displacements and each slab's far face, which DFT holds as they are. r²SCAN+rVV10 in our DFT code (PAW, 480 eV, dipole correction) relaxed up to 6 Å on each side of the interface, and the same atoms of each slab alone, for up to three pairs of endings. The values are those of the pair with the highest work of separation less the cost of its two cuts, which is the potential's less what the bare slabs gain in DFT. Band edges are those of the unstrained bulk crystals in HSE06, plus any spin–orbit shift from r²SCAN in VASP, lined up by the atoms' potentials in each slab's middle, and followed to the interface along any field there.", "check_against_measurements": {"summary": "The valence offsets were compared with published measurements on 103 pairs, whatever face was measured, and the conduction offsets on 40, many of them derived from measured gaps. They were 0.91 and 0.93 eV off (root mean square). Half of the valence offsets were within 0.38 eV, but 19 missed by over 1 eV, and the worst by 3.9 eV. Sorted afterwards, those with a face that is said to be made neutral by a partly filled plane, or with a warning of a field, did no better than predicting no change, and those with a gap of over 6 eV were about 1.2 eV off. The work and the dipole are unchecked. About a fifth of the library was added after this comparison: most of its magnets, ordered alloys and semimetals, every crystal of over 24 atoms, and those with Pr, Nd or a noble gas.", "properties": {"valence offset": {"bar": "missed, with a mean error in a change of 0.92 eV, against a bar of 0.35 and 1.76 for predicting no change", "least_change_taken_as_resolved": "0.95 eV"}, "conduction offset": {"bar": "missed, with a mean error in a change of 0.70 eV, against a bar of 0.35 and 1.42 for predicting no change", "least_change_taken_as_resolved": "0.95 eV"}}}, "known_limit": "Our DFT code often warns that a k-mesh, which is shifted off Γ, lacks the crystal's symmetry. For 107 bulk crystals with that warning, the HSE06 gaps were within 0.1 eV of VASP's. Its effect on the slabs is untested.", "warnings": ["Nothing tests how far the two crystals would react in time, or whether this interface could be grown. Other faces, endings or oxygen contents can give very different values."], "substrate": {"formula": "GeS", "space_group": "Pnma", "lattice_lengths_A": [10.519, 3.602, 4.409], "face": "(100)", "cells_in_the_ending": 1, "outer_planes_before_relaxing": "GeS, GeS at 2.5 Å", "on_the_relaxed_bare_face": "each element's outermost atom lies at a depth of 0.0 Å for Ge and 0.3 Å for S", "hse06_gap_eV": 1.69, "r2scan_rvv10_gap_without_spin_orbit_coupling_eV": 1.3, "spin_orbit_coupling_included": true, "bare_ionisation_energy_eV": 5.16, "bare_electron_affinity_eV": 3.47}, "film": {"formula": "HfO2", "space_group": "Fm-3m", "lattice_lengths_A": [5.038, 5.038, 5.038], "face": "(111)", "cells_in_the_ending": 1, "outer_planes_before_relaxing": "O, Hf at 0.7 Å, O at 1.5 Å, O at 2.9 Å", "on_the_relaxed_bare_face": "each element's outermost atom lies at a depth of 0.0 Å for O and 0.8 Å for Hf", "note": "The lattice lengths are the unstrained crystal's, and the bare levels the strained film's.", "hse06_gap_eV": 5.43, "r2scan_rvv10_gap_without_spin_orbit_coupling_eV": 4.29, "spin_orbit_coupling_included": true, "bare_ionisation_energy_eV": 7.97, "bare_electron_affinity_eV": 2.54}, "fit": "6 cells of HfO₂(111) on 4 of GeS(100), with [10-1] along [010], in 63.5 Å² and 206 atoms; the film is strained by +1.1% and −4.7% in the plane and +2.5% along its normal", "values": {"valence_offset_eV": -2.76, "conduction_offset_eV": 0.98, "work_of_separation_J_per_m2": 0.37, "shortest_distance_across_A": 2.95, "interface_dipole_eV": 0.05, "alignment": "straddling (type I), with the lower conduction edge in GeS and the higher valence edge in GeS"}, "standard_errors": {}, "definitions": {"valence_offset_eV": "The film's valence edge less the substrate's.", "conduction_offset_eV": "The film's conduction edge less the substrate's.", "work_of_separation_J_per_m2": "The energy to part the interface into two relaxed slabs, with the film still strained.", "shortest_distance_across_A": "The shortest distance between an atom of the substrate and one of the film.", "interface_dipole_eV": "How far joining raises the film's levels against the substrate's, from where a common vacuum level puts them."}, "search": ["the learned potential PET-MAD, with D3's dispersion, relaxed 32 placings, and has a work of separation of 0.41 J/m² for this one", "GeS ends, before relaxing and in one cell of its face, in GeS, GeS at 2.5 Å", "HfO₂ ends, before relaxing and in one cell of its face, in O, Hf at 0.7 Å, O at 1.5 Å, O at 2.9 Å"], "other_endings": [], "bonding": "shortest distance across 2.95 Å (O–Ge, the film's atom first); contacts within 1.17 times their covalent radii and 0.7 Å of both atoms' shortest: none", "structure": {"cell_A": [[3.602, 0.0, 0.0], [0.0, 17.637, 0.0], [0.0, 0.0, 60.48]], "symbols": "Ge S S Ge Ge S S Ge Ge S S Ge Ge S S Ge Ge S S Ge Ge S S Ge Ge S S Ge Ge S S Ge Ge S S Ge Ge S S Ge Ge S S Ge Ge S S Ge Ge S S Ge Ge S S Ge Ge S S Ge Ge S S Ge Ge S S Ge Ge S S Ge Ge S S Ge Ge S S Ge O Hf O O Hf O O Hf O O Hf O O Hf O O Hf O O Hf O O Hf O O Hf O O Hf O O Hf O O Hf O O Hf O O Hf O O Hf O O Hf O O Hf O O Hf O O Hf O O Hf O O Hf O O Hf O O Hf O O Hf O O Hf O O Hf O O Hf O O Hf O O Hf O O Hf O O Hf O O Hf O O Hf O O Hf O O Hf O O Hf O O Hf O O Hf O O Hf O O Hf O O Hf O O Hf O", "substrate_atoms": 80, "positions_from_the_learned_potential_A": [[2.7, 2.65, 7.16], [0.9, 4.25, 7.47], [2.7, 2.06, 9.5], [0.9, 0.46, 9.8], [2.7, 3.83, 12.53], [0.9, 2.24, 12.82], [2.7, 0.03, 14.89], [0.9, 1.63, 15.19], [2.7, 2.78, 17.78], [0.9, 4.38, 18.08], [2.7, 2.17, 20.15], [0.9, 0.58, 20.45], [2.7, 3.83, 23.04], [0.9, 2.24, 23.34], [2.7, 0.03, 25.41], [0.9, 1.63, 25.7], [2.7, 2.69, 28.47], [0.9, 4.3, 28.75], [2.7, 2.02, 30.78], [0.9, 0.37, 30.97], [2.7, 7.06, 7.16], [0.9, 8.66, 7.47], [2.7, 6.47, 9.5], [0.9, 4.87, 9.8], [2.7, 8.24, 12.53], [0.9, 6.64, 12.82], [2.7, 4.44, 14.89], [0.9, 6.03, 15.19], [2.7, 7.19, 17.78], [0.9, 8.79, 18.08], [2.7, 6.58, 20.15], [0.9, 4.99, 20.45], [2.7, 8.24, 23.04], [0.9, 6.64, 23.34], [2.7, 4.44, 25.41], [0.9, 6.03, 25.7], [2.7, 7.06, 28.54], [0.9, 8.69, 28.81], [2.7, 6.47, 30.87], [0.9, 4.85, 31.15], [2.7, 11.46, 7.16], [0.9, 13.07, 7.47], [2.7, 10.87, 9.5], [0.9, 9.28, 9.8], [2.7, 12.65, 12.53], [0.9, 11.05, 12.82], [2.7, 8.85, 14.89], [0.9, 10.44, 15.19], [2.7, 11.6, 17.78], [0.9, 13.2, 18.08], [2.7, 10.99, 20.15], [0.9, 9.4, 20.45], [2.7, 12.65, 23.04], [0.9, 11.05, 23.34], [2.7, 8.85, 25.41], [0.9, 10.44, 25.7], [2.7, 11.46, 28.56], [0.9, 13.09, 28.77], [2.7, 10.89, 30.9], [0.9, 9.27, 31.17], [2.7, 15.87, 7.16], [0.9, 17.47, 7.47], [2.7, 15.28, 9.5], [0.9, 13.69, 9.8], [2.7, 17.06, 12.53], [0.9, 15.46, 12.82], [2.7, 13.26, 14.89], [0.9, 14.85, 15.19], [2.7, 16.01, 17.78], [0.9, 17.61, 18.08], [2.7, 15.4, 20.15], [0.9, 13.81, 20.45], [2.7, 17.06, 23.04], [0.9, 15.46, 23.34], [2.7, 13.26, 25.41], [0.9, 14.85, 25.7], [2.7, 15.97, 28.26], [0.9, 17.56, 28.52], [2.7, 15.44, 30.61], [0.9, 13.87, 31.04], [0.89, 3.99, 53.32], [0.89, 2.07, 52.48], [2.69, 3.0, 51.72], [0.89, 2.12, 50.31], [2.69, 3.08, 49.54], [0.89, 4.05, 48.78], [2.69, 3.17, 47.31], [0.89, 4.12, 46.55], [0.89, 2.14, 45.79], [0.89, 4.14, 44.33], [0.89, 2.16, 43.57], [2.69, 3.12, 42.81], [0.89, 2.19, 41.35], [2.69, 3.14, 40.59], [0.89, 4.1, 39.83], [2.69, 3.21, 38.35], [0.89, 4.18, 37.63], [0.89, 2.21, 36.82], [0.89, 4.27, 35.42], [0.9, 2.26, 34.68], [2.69, 3.29, 33.84], [2.69, 6.93, 53.32], [2.69, 5.01, 52.48], [0.89, 5.94, 51.72], [2.69, 5.06, 50.31], [0.89, 6.02, 49.54], [2.69, 6.99, 48.78], [0.89, 6.1, 47.31], [2.69, 7.06, 46.55], [2.69, 5.08, 45.79], [2.69, 7.08, 44.33], [2.69, 5.1, 43.57], [0.89, 6.06, 42.81], [2.69, 5.12, 41.35], [0.89, 6.08, 40.59], [2.69, 7.04, 39.83], [0.89, 6.15, 38.37], [2.69, 7.12, 37.62], [2.69, 5.15, 36.83], [2.69, 7.21, 35.4], [2.69, 5.2, 34.69], [0.88, 6.2, 33.79], [0.89, 9.87, 53.32], [0.89, 7.95, 52.48], [2.69, 8.88, 51.72], [0.89, 8.0, 50.31], [2.69, 8.96, 49.54], [0.89, 9.93, 48.78], [2.69, 9.04, 47.31], [0.89, 10.0, 46.55], [0.89, 8.02, 45.79], [0.89, 10.02, 44.33], [0.89, 8.04, 43.57], [2.69, 9.0, 42.81], [0.89, 8.06, 41.35], [2.69, 9.02, 40.59], [0.89, 9.98, 39.83], [2.69, 9.1, 38.35], [0.89, 10.05, 37.61], [0.89, 8.07, 36.83], [0.89, 10.12, 35.42], [0.87, 8.13, 34.66], [2.7, 9.17, 33.8], [2.69, 12.81, 53.32], [2.69, 10.89, 52.48], [0.89, 11.82, 51.72], [2.69, 10.94, 50.31], [0.89, 11.9, 49.54], [2.69, 12.87, 48.78], [0.89, 11.98, 47.31], [2.69, 12.94, 46.55], [2.69, 10.96, 45.79], [2.69, 12.96, 44.33], [2.69, 10.98, 43.57], [0.89, 11.94, 42.81], [2.69, 11.0, 41.35], [0.89, 11.96, 40.59], [2.69, 12.92, 39.83], [0.89, 12.04, 38.35], [2.69, 13.0, 37.62], [2.69, 11.03, 36.82], [2.69, 13.09, 35.41], [2.69, 11.07, 34.68], [0.89, 12.08, 33.85], [0.89, 15.75, 53.32], [0.89, 13.83, 52.48], [2.69, 14.76, 51.72], [0.89, 13.88, 50.31], [2.69, 14.84, 49.54], [0.89, 15.81, 48.78], [2.69, 14.92, 47.31], [0.89, 15.88, 46.55], [0.89, 13.9, 45.79], [0.89, 15.9, 44.33], [0.89, 13.92, 43.57], [2.69, 14.88, 42.81], [0.89, 13.94, 41.35], [2.69, 14.9, 40.59], [0.89, 15.86, 39.83], [2.69, 14.97, 38.36], [0.89, 15.94, 37.63], [0.89, 13.98, 36.82], [0.89, 16.05, 35.39], [0.89, 14.0, 34.67], [2.69, 15.04, 33.81], [2.69, 1.05, 53.32], [2.69, 16.77, 52.48], [0.89, 0.06, 51.72], [2.69, 16.82, 50.31], [0.89, 0.14, 49.54], [2.69, 1.11, 48.78], [0.89, 0.23, 47.31], [2.69, 1.18, 46.55], [2.69, 16.84, 45.79], [2.69, 1.21, 44.33], [2.69, 16.86, 43.57], [0.89, 0.18, 42.81], [2.69, 16.88, 41.35], [0.89, 0.2, 40.59], [2.69, 1.16, 39.83], [0.89, 0.28, 38.35], [2.69, 1.24, 37.62], [2.69, 16.9, 36.83], [2.69, 1.31, 35.41], [2.69, 16.95, 34.68], [0.9, 0.37, 33.77]], "relaxed_positions_A": [[2.7, 2.65, 7.16], [0.9, 4.25, 7.47], [2.7, 2.06, 9.5], [0.9, 0.46, 9.8], [2.7, 3.83, 12.53], [0.9, 2.24, 12.82], [2.7, 0.03, 14.89], [0.9, 1.63, 15.19], [2.7, 2.78, 17.78], [0.9, 4.38, 18.08], [2.7, 2.17, 20.15], [0.9, 0.58, 20.45], [2.7, 3.83, 23.04], [0.9, 2.24, 23.34], [2.7, 0.03, 25.41], [0.9, 1.63, 25.7], [2.7, 2.77, 28.35], [0.9, 4.37, 28.66], [2.7, 2.09, 30.67], [0.9, 0.46, 30.84], [2.7, 7.06, 7.16], [0.9, 8.66, 7.47], [2.7, 6.47, 9.5], [0.9, 4.87, 9.8], [2.7, 8.24, 12.53], [0.9, 6.64, 12.82], [2.7, 4.44, 14.89], [0.9, 6.03, 15.19], [2.7, 7.19, 17.78], [0.9, 8.79, 18.08], [2.7, 6.58, 20.15], [0.9, 4.99, 20.45], [2.7, 8.24, 23.04], [0.9, 6.64, 23.34], [2.7, 4.44, 25.41], [0.9, 6.03, 25.7], [2.7, 7.14, 28.48], [0.9, 8.75, 28.78], [2.7, 6.49, 30.81], [0.9, 4.87, 31.03], [2.7, 11.46, 7.16], [0.9, 13.07, 7.47], [2.7, 10.87, 9.5], [0.9, 9.28, 9.8], [2.7, 12.65, 12.53], [0.9, 11.05, 12.82], [2.7, 8.85, 14.89], [0.9, 10.44, 15.19], [2.7, 11.6, 17.78], [0.9, 13.2, 18.08], [2.7, 10.99, 20.15], [0.9, 9.4, 20.45], [2.7, 12.65, 23.04], [0.9, 11.05, 23.34], [2.7, 8.85, 25.41], [0.9, 10.44, 25.7], [2.7, 11.51, 28.55], [0.9, 13.12, 28.78], [2.7, 10.92, 30.91], [0.9, 9.3, 31.13], [2.7, 15.87, 7.16], [0.9, 17.47, 7.47], [2.7, 15.28, 9.5], [0.9, 13.69, 9.8], [2.7, 17.06, 12.53], [0.9, 15.46, 12.82], [2.7, 13.26, 14.89], [0.9, 14.85, 15.19], [2.7, 16.01, 17.78], [0.9, 17.61, 18.08], [2.7, 15.4, 20.15], [0.9, 13.81, 20.45], [2.7, 17.06, 23.04], [0.9, 15.46, 23.34], [2.7, 13.26, 25.41], [0.9, 14.85, 25.7], [2.7, 16.0, 28.2], [0.9, 17.6, 28.46], [2.7, 15.51, 30.59], [0.9, 13.97, 31.02], [0.89, 3.99, 53.29], [0.89, 2.07, 52.45], [2.69, 3.0, 51.69], [0.89, 2.12, 50.28], [2.69, 3.08, 49.51], [0.89, 4.05, 48.75], [2.69, 3.17, 47.29], [0.89, 4.12, 46.52], [0.89, 2.14, 45.76], [0.89, 4.15, 44.31], [0.89, 2.16, 43.54], [2.69, 3.12, 42.78], [0.89, 2.19, 41.33], [2.69, 3.14, 40.56], [0.89, 4.1, 39.8], [2.69, 3.22, 38.34], [0.89, 4.2, 37.58], [0.89, 2.22, 36.8], [0.89, 4.29, 35.4], [0.89, 2.28, 34.64], [2.69, 3.29, 33.82], [2.69, 6.93, 53.29], [2.69, 5.01, 52.45], [0.89, 5.94, 51.69], [2.69, 5.06, 50.28], [0.89, 6.02, 49.51], [2.69, 6.99, 48.75], [0.89, 6.1, 47.29], [2.69, 7.06, 46.52], [2.69, 5.08, 45.76], [2.69, 7.08, 44.31], [2.69, 5.1, 43.54], [0.89, 6.06, 42.78], [2.69, 5.12, 41.33], [0.89, 6.08, 40.56], [2.69, 7.04, 39.8], [0.89, 6.16, 38.34], [2.69, 7.13, 37.57], [2.69, 5.16, 36.8], [2.69, 7.22, 35.38], [2.69, 5.21, 34.64], [0.89, 6.22, 33.79], [0.89, 9.87, 53.29], [0.89, 7.95, 52.45], [2.69, 8.88, 51.69], [0.89, 8.0, 50.28], [2.69, 8.96, 49.51], [0.89, 9.93, 48.75], [2.69, 9.04, 47.29], [0.89, 10.0, 46.52], [0.89, 8.02, 45.76], [0.89, 10.02, 44.31], [0.89, 8.04, 43.54], [2.69, 9.0, 42.78], [0.89, 8.06, 41.33], [2.69, 9.02, 40.56], [0.89, 9.98, 39.8], [2.69, 9.11, 38.33], [0.89, 10.07, 37.56], [0.89, 8.08, 36.8], [0.89, 10.13, 35.4], [0.88, 8.15, 34.6], [2.69, 9.17, 33.8], [2.69, 12.81, 53.29], [2.69, 10.89, 52.45], [0.89, 11.82, 51.69], [2.69, 10.94, 50.28], [0.89, 11.9, 49.51], [2.69, 12.87, 48.75], [0.89, 11.98, 47.29], [2.69, 12.94, 46.52], [2.69, 10.96, 45.76], [2.69, 12.96, 44.31], [2.69, 10.98, 43.54], [0.89, 11.94, 42.78], [2.69, 11.0, 41.33], [0.89, 11.96, 40.56], [2.69, 12.92, 39.8], [0.89, 12.04, 38.33], [2.69, 13.01, 37.57], [2.69, 11.04, 36.79], [2.69, 13.11, 35.38], [2.69, 11.09, 34.62], [0.89, 12.08, 33.83], [0.89, 15.75, 53.29], [0.89, 13.83, 52.45], [2.69, 14.76, 51.69], [0.89, 13.88, 50.28], [2.69, 14.84, 49.51], [0.89, 15.81, 48.75], [2.69, 14.92, 47.29], [0.89, 15.88, 46.52], [0.89, 13.9, 45.76], [0.89, 15.9, 44.31], [0.89, 13.92, 43.54], [2.69, 14.88, 42.78], [0.89, 13.94, 41.33], [2.69, 14.9, 40.56], [0.89, 15.86, 39.8], [2.69, 14.98, 38.34], [0.89, 15.94, 37.57], [0.89, 13.98, 36.79], [0.89, 16.04, 35.38], [0.89, 14.02, 34.61], [2.69, 15.06, 33.79], [2.69, 1.05, 53.29], [2.69, 16.77, 52.45], [0.89, 0.06, 51.69], [2.69, 16.82, 50.28], [0.89, 0.14, 49.51], [2.69, 1.11, 48.75], [0.89, 0.23, 47.29], [2.69, 1.18, 46.52], [2.69, 16.84, 45.76], [2.69, 1.21, 44.31], [2.69, 16.86, 43.54], [0.89, 0.18, 42.78], [2.69, 16.88, 41.33], [0.89, 0.2, 40.56], [2.69, 1.16, 39.8], [0.89, 0.28, 38.33], [2.69, 1.25, 37.57], [2.69, 16.91, 36.8], [2.69, 1.33, 35.4], [2.69, 16.97, 34.64], [0.89, 0.37, 33.79]], "largest_force_eV_per_A": 0.079}, "run_times": ["structure search with the learned potential PET-MAD and D3 (206 atoms): 622 s on 16 vCPUs (AMD EPYC).", "r²SCAN+rVV10 potentials and edges of a bulk crystal in our DFT code, 2 runs (3 to 8 atoms): 6 to 7 s each on 16 vCPUs (Intel Xeon).", "HSE06 band edges of a bulk crystal in our DFT code, 2 runs (3 to 8 atoms): 6 to 8 s each on 16 vCPUs (AMD EPYC, Intel Xeon).", "r²SCAN+rVV10 relaxation of a slab in our DFT code, 3 runs (80 to 206 atoms): 156 to 3,293 s each on 16 vCPUs (AMD EPYC).", "r²SCAN+rVV10 single point of a slab in our DFT code, 3 runs (80 to 206 atoms): 41 to 570 s each on 16 vCPUs (AMD EPYC, Intel Xeon)."]}